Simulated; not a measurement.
{"material": "Fm-3m Pt(100) on Pnma Ba₅P₄(010)", "family": "metals on semiconductors and insulators", "design": {"substrate": "Ba5P4", "film": "Pt", "fit": 1}, "method": "Our DFT code. r²SCAN+rVV10 with PAW at 480 eV and a dipole correction, on two stoichiometric slabs that meet at one interface, in vacuum. A metal's slab is about 12 Å thick, and another's about 18 to 22 Å, or less in the densest crystals. The learned potential PET-MAD, with D3, thins the strained film, relaxes each slab's far face, and searches the placings of a few stored endings. It moves a magnetic metal, and some other magnets, only as a whole, and those thin as a usual metal does. For up to three pairs of endings, DFT then relaxes up to 6 Å on each side of the interface, with the rest of the film rigid, and the same atoms of each slab alone. The values are those of the pair with the highest work of separation less the cost of its two cuts, which is the potential's less what the bare slabs gain in DFT. Band edges are the unstrained bulk crystals' in HSE06, plus spin–orbit shifts from r²SCAN in VASP where an element is as heavy as Cu (in a magnet, only with Se, Br, Te or I). They are lined up by the atoms' potentials in each slab's middle, and followed to the interface along any field there. Where a metal's carriers enter r²SCAN's own bands, they are read just behind the relaxed atoms. The crystals were relaxed once beforehand in VASP's r²SCAN+rVV10, and PET-MAD ranked their faces.", "check_against_measurements": {"summary": "The barriers were compared with published measurements on 249 pairs, whatever face was measured and with a pair's two barriers related by its measured gap, and were 0.45 eV off for electrons and 0.53 for holes (root mean square), with the largest misses on wide gaps. Their differences between two substrates under one metal beat predicting none, though for electrons only narrowly without the gaps of over 5 eV, but those between two metals on one substrate didn't: they were 0.44 eV off against 0.38, though 70% of those measured at 0.2 eV or more had the right sign. The works were compared with those of 62 pairs, mostly from liquid drops on ceramics or glass and then raised by 28% (the median by which the solid metals' calculated surface energies exceed their liquids' measured surface tensions), and were 0.76 J/m² too high on average, most of all on nitrides, SiC and diamond, and their differences were worse than predicting none (1.04 against 0.54 J/m²). The dipole is unchecked. Where two metals' barriers were calculated to differ by 0.65 eV or more, the measured difference was typically a third of that, so a ranking of metals is the calculation's, and may not hold in real contacts. The 25 electron barriers that were calculated at 0.6 eV or less, with 1.5 eV or more for holes, were 0.5 eV too low on average. About a fifth of the library was added after this comparison: most of its magnets, ordered alloys and semimetals, every crystal of over 24 atoms, and those with Pr, Nd or a noble gas. Eleven electron barriers with those metals, seven of them Cr's, were then 0.77 eV off, or 0.43 without Cr on BN, which was 2.2 eV too low. Three more were stopped unfinished.", "properties": {"electron barrier": {"bar": "missed, with an error in a change of substrate of 0.63 eV, against a bar of 0.40 and 1.31 for predicting no change", "least_change_taken_as_resolved": "0.65 eV"}, "hole barrier": {"bar": "missed, with an error in a change of substrate of 0.80 eV, against a bar of 0.40 and 1.71 for predicting no change", "least_change_taken_as_resolved": "0.8 eV"}}, "failed": {"a barrier's change between two metals on one substrate": "an error of 0.44 eV, against a bar of 0.40 and 0.38 for predicting no change", "work of separation": "an error in a change of 1.04 J/m², against a bar of 0.45 and 0.54 for predicting no change"}}, "known_limit": "Against measurements of liquid metals on crystals with a gap, this method's works of separation did worse than predicting no change. They are those of ideal, clean faces, and can be many times the measured ones, above all on diamond, SiC and nitrides.", "no_result": "The band edges of bulk Ba₅P₄ couldn't be calculated, so no DFT was run on the interface. The electrons did not reach self-consistency.", "run_times": ["structure search with the learned potential PET-MAD and D3 (108 atoms): 111 s on 16 vCPUs (Intel Xeon).", "r²SCAN+rVV10 potentials and edges of a bulk crystal in our DFT code (36 atoms): 35 s on 16 vCPUs (Intel Xeon).", "HSE06 band edges of a bulk crystal in our DFT code (36 atoms): 22 s on 60 vCPUs (AMD EPYC).", "a step, with no result: 1,760 s on 16 vCPUs (AMD EPYC)."]}